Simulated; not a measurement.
{"series": "Local modes of C_O–Y_Hf(-1) across hosts", "what_changes": "the host", "about": "These values are gathered from the members' own records, and the series may have further members that aren't given here. A pair of members is compared in the methods that have both. The methods disagree on it if two put it in opposite orders, each by more than any stated margin, and it's otherwise too close to tell if one is within that margin. Signs are counted likewise. A percentage is null where the mean size is within the margin. Agreement between methods doesn't show that they're right.", "quantities": [{"quantity": "the harmonic wavenumber of the highest local vibrational mode of the defect's light atoms and their neighbours, in cm⁻¹", "methods_and_checks": ["Plane-wave PAW DFT in VASP, by finite displacements, in cells of 64 to 224 sites. Each method relaxes the defect itself, on one fixed lattice. A mode counts as local only outside the host's phonon bands, so a defect with none may still vibrate faster than one whose mode lies in a gap between them. Another method's value is for the mode that is highest in r²SCAN, though it may not be that method's own highest. It's r²SCAN's value times their ratio, which may be from a smaller cell or fewer k-points. A small v is a vacancy. For modes of heavier atoms, r²SCAN passed a check against 45 measured lines in semiconductors, with none in an oxide. It found no mode for one. Its harmonic values of the rest were 2.0% off on average and 9% at worst, and its changes between defects in one host were 8% off, with the right sign in 269 of the 270 that were over 3%. HSE06 was about 2% off, and PBEsol and RPBE 3 to 4% too low."], "members": [{"member": "Hf₀.₅Zr₀.₅O₂ in hafnia's polar orthorhombic form, with Hf and Zr in alternate (001) planes", "note": "In r²SCAN it lies 8% above the host's phonon bands. The light atom with the largest share is C (82%), which is nearest to O at 1.58 Å and Zr at 2.11 Å.", "r²SCAN": 847.0, "HSE06": 852.0, "PBEsol": 824.0, "RPBE": 834.0}, {"member": "polar orthorhombic HfO₂", "note": "In r²SCAN it lies 10% above the host's phonon bands. The light atom with the largest share is C (85%), which is nearest to O at 1.61 Å and Hf at 2.11 Å.", "r²SCAN": 861.0, "HSE06": 866.0, "PBEsol": 842.0, "RPBE": 851.0}], "agreement": {"margin": 10.0, "all methods": {"on_each_member's_sign": {"agree": 2, "disagree": 0}, "on_each_pair's_order": {"agree": 1, "disagree": 0}}, "HSE06 against r²SCAN": {"on_each_member's_sign": {"agree": 2, "disagree": 0}, "on_each_pair's_order": {"agree": 1, "disagree": 0}, "mean_difference": 5.0, "mean_absolute_difference_as_percent_of_the_mean_size": 0.6, "mean_absolute_difference_in_changes_between_members_as_percent_of_their_mean_size": 0.0}, "PBEsol against r²SCAN": {"on_each_member's_sign": {"agree": 2, "disagree": 0}, "on_each_pair's_order": {"agree": 1, "disagree": 0}, "mean_difference": -21.0, "mean_absolute_difference_as_percent_of_the_mean_size": 2.5, "mean_absolute_difference_in_changes_between_members_as_percent_of_their_mean_size": 28.6}, "RPBE against r²SCAN": {"on_each_member's_sign": {"agree": 2, "disagree": 0}, "on_each_pair's_order": {"agree": 1, "disagree": 0}, "mean_difference": -11.5, "mean_absolute_difference_as_percent_of_the_mean_size": 1.3, "mean_absolute_difference_in_changes_between_members_as_percent_of_their_mean_size": 21.4}}}]}